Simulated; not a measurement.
{"formula": "ScTa6Sn6", "space_group": "P6/mmm", "property": "Bader charges", "method": {"name": "r²SCAN, with Bader's analysis of the density", "program": "our DFT code", "known_error": "In our tests on over 100 crystals, our DFT code's and VASP's mean charges of an element differed by 0.01 e in the median, and by about 0.3 e at most, in perchlorates, where our DFT code's match a calculation with all the electrons."}, "notes": ["Sites are numbered by element in the order of the structure's list, and are given only where an element's atoms differ by 0.05 e or more.", "A Bader charge is not an oxidation state: in a salt it's usually smaller, and in an alloy it also counts how the atoms share the space.", "Our own script averages the atoms' charges, and gives any maximum of the density on a bond between two like atoms of a non-metal or metalloid to those atoms.", "Electrons between the atoms, as in an electride, count as an atom's unless the density has a maximum there.", "The values leave out spin–orbit coupling."], "values": {"mean_charges_e": {"Sc": 1.51, "Ta": 0.44, "Sn": -0.69}, "charges_of_unlike_sites_e": {"Sn1": -0.95, "Sn2": -0.44, "Sn3": -0.69}, "mean_basin_volumes_Å3": {"Sc": 13.1, "Ta": 17.8, "Sn": 25.3}}, "structure": {"cell": {"a": 5.726, "c": 9.583}, "sites": [["Sc", "1a", 0, 0, 0], ["Ta", "6i", 0.5, 0, 0.2486], ["Sn", "2c", "1/3", "2/3", 0], ["Sn", "2d", "1/3", "2/3", 0.5], ["Sn", "2e", 0, 0, 0.3171]], "relaxed_in": "r²SCAN", "starting_structure": "a guess, made by putting other elements into another crystal's structure, and relaxing or resizing it with learned potentials"}, "ground_state": {"method": "r²SCAN", "program": "our DFT code", "energy_above_hull_meV_per_atom": 0, "magnetic_order": "none"}, "run_times": {"this_property": ["Our DFT code, r²SCAN single point with Bader charges (13 atoms, 486 k-points): 51 s on 4 vCPUs (AMD EPYC)."]}}